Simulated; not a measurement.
{"series": "Pairs of N on a site of O with a defect on a site of O in α-Al2O3, at the charge +1", "what_changes": "the partner", "about": "These values are gathered from the members' own records, and the series may have further members that aren't given here. A pair of members is compared in the methods that have both. The methods disagree on it if two put it in opposite orders, each by more than any stated margin, and it's otherwise too close to tell if one is within that margin. Signs are counted likewise. A percentage is null where the mean size is within the margin. Agreement between methods doesn't show that they're right.", "quantities": [{"quantity": "the relaxation volume with the Fermi level tied to the conduction band's edge, in Å³", "methods_and_checks": ["Plane-wave PAW DFT, from supercells' stresses, with each method on its own lattice. Against measurements, and as a share of their mean size, HSE06 missed the volumes of 12 dopants in Si, Ge, GaAs and diamond by 20% on average, the pressure shifts of 16 levels in Si, Ge, GaAs and InP by 19%, and the traceless dipoles of 6 defects in Si and diamond by 26%, with every clear sign right. Most of those levels' shifts are largely the band's own. No other host was checked, and so no oxide or nitride."], "members": [{"member": "C on a site of O", "HSE06": 15.3, "DD-r²SCAN": 15.0, "r²SCAN": 15.1}, {"member": "Cl on a site of O", "HSE06": 21.8, "DD-r²SCAN": 21.6, "r²SCAN": 21.8}, {"member": "F on a site of O", "HSE06": 12.2, "DD-r²SCAN": 11.9, "r²SCAN": 11.9}, {"member": "N on a site of O", "HSE06": 13.8, "DD-r²SCAN": 13.6, "r²SCAN": 13.6}, {"member": "a vacancy of O", "HSE06": 13.0, "DD-r²SCAN": 12.8, "r²SCAN": 12.8}], "agreement": {"margin": 0.7, "all methods": {"on_each_member's_sign": {"agree": 5, "disagree": 0}, "on_each_pair's_order": {"agree": 10, "disagree": 0}}, "DD-r²SCAN against HSE06": {"on_each_member's_sign": {"agree": 5, "disagree": 0}, "on_each_pair's_order": {"agree": 10, "disagree": 0}, "mean_difference": -0.24, "mean_absolute_difference_as_percent_of_the_mean_size": 1.6, "mean_absolute_difference_in_changes_between_members_as_percent_of_their_mean_size": 1.4}, "r²SCAN against HSE06": {"on_each_member's_sign": {"agree": 5, "disagree": 0}, "on_each_pair's_order": {"agree": 10, "disagree": 0}, "mean_difference": -0.18, "mean_absolute_difference_as_percent_of_the_mean_size": 1.2, "mean_absolute_difference_in_changes_between_members_as_percent_of_their_mean_size": 2.8}}}]}